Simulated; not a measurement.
{"formula": "AlW4Se8", "space_group": "F-43m", "property": "effective masses", "method": {"name": "r²SCAN without spin–orbit coupling or phonons, as the bare bands' conductivity masses, averaged over each edge's carriers at 300 K", "program": "The DFT code and BoltzTraP2 26.3.1"}, "notes": ["The distance to the next band is the least at one k-point, among the states within 0.1 eV of the edge.", "The masses are averaged over magnetic domains.", "A density-of-states mass is that of one band with both spins which would hold as many carriers.", "The moments are held in their order, which a real crystal may have lost at 300 K. Another order, even of nearly the same energy, can halve or double a heavy mass.", "The remaining notes are on the crystal's structure and ground state.", "With spin–orbit coupling a gap in r²SCAN is usually too narrow, so it needn't be nearer the real one than the gap without.", "r²SCAN can choose the wrong magnetic order, or give one to a crystal that really has none."], "caution": "Some of these results are doubtful; see the notes after them.", "structure": {"cell": {"a": 10.236}, "sites": [["Al", "4a", 0, 0, 0], ["W", "16e", 0.4012, 0.4012, 0.4012], ["Se", "16e", 0.1357, 0.1357, 0.1357], ["Se", "16e", 0.6365, 0.6365, 0.6365]], "relaxed_in": "r²SCAN", "starting_structure": "a guess, made by putting other elements into a structure that a learned potential had relaxed, and scaling its cell"}, "values": {"electron_mass_mₑ": 3.4, "electron_density_of_states_mass_mₑ": 2.2, "effective_density_of_conduction_states_at_300_K_per_cm3": 8.2e+19, "conduction_bottom_at": "Γ", "distance_to_the_next_conduction_band_of_its_spin_eV": 1.23, "distance_to_the_conduction_bottom_of_the_other_spin_eV": 1.01, "hole_mass_mₑ": 8.6, "hole_density_of_states_mass_mₑ": 8.2, "effective_density_of_valence_states_at_300_K_per_cm3": 5.9e+20, "valence_top_at": "X", "distance_to_the_next_valence_band_of_its_spin_eV": 0.1, "distance_to_the_valence_top_of_the_other_spin_eV": 0.03}, "ground_state": {"method": "r²SCAN", "program": "dft", "energy_above_hull_meV_per_atom": 79, "magnetic_order": "ferromagnetic"}, "notes_on_the_results": {"notes": ["Spin–orbit coupling, which is left out, takes much of r²SCAN's gap, so the real masses may be far from these, and even several times lighter.", "HSE06 puts the conduction bottom at L, so the electrons' masses may differ from these.", "The gap of these bands, 0.37 eV, is well under HSE06's, 0.88, but HSE06 can overstate the gaps of such compounds, so either may be the nearer.", "The real crystal may be a metal, without these band edges.", "The remaining notes are on the crystal's structure and ground state.", "A distortion to a lower symmetry strains the crystal by up to 1.3% and shifts atoms by up to 0.07 Å, which is averaged out in the structure that is given.", "In r²SCAN, a gap as narrow as this crystal's is often half the real one, or less."], "on_the_method": {"known_error": "We have no test on magnets or on bands as narrow as its electrons' and holes', whose masses depend strongly on the functional, and whose real carriers often hop as small polarons."}}, "run_times": {"this_property": ["r²SCAN single point with band energies, 5 runs (13 atoms, 175 k-points, spin-polarised): from 32 s (bands at 32 k-points) to 3.1 min (bands at 320 k-points) on 16 vCPUs (Intel Xeon), summing to 8.0 min.", "BoltzTraP2, band interpolation and Boltzmann transport (13 atoms, 6 bands, 219 irreducible k-points): 4 s on 4 vCPUs (AMD EPYC).", "Together these used 2.1 vCPU-hours."]}}